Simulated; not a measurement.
{"formula": "Mg3Pt2Sn2", "space_group": "P6_3/mmc", "property": "electric field gradients and quadrupole couplings", "method": {"name": "r²SCAN", "program": "dft", "known_error": "In our tests on 74 crystals, 83 quadrupole couplings of various elements lay typically 10% from the measured ones, and within 25% four times in five, though small ones can be far off."}, "notes": ["Spin–orbit coupling is left out, which can move the gradients at and beside Pt and Sn. In our tests it moved some heavy elements' by next to nothing, and Bi's in Bi₂Se₃ by over half."], "caution": "Some of these results are doubtful; see the notes after them.", "structure": {"cell": {"a": 4.474, "c": 16.206}, "sites": [["Mg", "2c", "1/3", "2/3", 0.25], ["Mg", "4e", 0, 0, 0.1627], ["Pt", "2a", 0, 0, 0], ["Pt", "2d", "1/3", "2/3", 0.75], ["Sn", "4f", "1/3", "2/3", 0.5685]], "relaxed_in": "r²SCAN", "starting_structure": "a guess, made by putting other elements into another crystal's structure, and relaxing or resizing it with learned potentials"}, "values": {"sites": null}, "ground_state": {"method": "r²SCAN", "program": "dft", "energy_above_hull_meV_per_atom": 68, "magnetic_order": "none"}, "notes_on_the_results": {"notes": ["The gradients are for atoms at rest. Vzz is the tensor's principal value of largest size, in 10²¹ V/m², and η its asymmetry. A site's number counts its element's sites in the structure's order. None is given as a value, since a gradient at Pt didn't settle.", "The gradient at Pt1 didn't settle, since its Vzz of about −1.88 changes by 1.16 on a coarser mesh of k-points.", "The gradient at Pt2 didn't settle, since its Vzz of about −1.59 changes by 1.16 on a coarser mesh of k-points.", "Vzz at other sites: Mg1 +4.12, Mg2 −1.99, Sn +6.93.", "At another element's site that isn't called unsure, a coarser mesh of k-points may change the gradient by up to a quarter, or by 0.04 × 10²¹ V/m² where it is small."]}, "run_times": {"this_property": ["r²SCAN single point with electric field gradients (14 atoms, 784 k-points, 800 eV cutoff): 31 s on 16 vCPUs (Intel Xeon).", "r²SCAN single point with electric field gradients (14 atoms, 363 k-points, 800 eV cutoff): 57 s on 4 vCPUs (Intel Xeon).", "Together these used 12 vCPU-minutes."]}}